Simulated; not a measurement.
{"reaction": "CoCp2 + Si(OCH3)(OSiH3)3 → Co(CH3O)Cp + Si(OSiH3)3(cyclo[CHCHCHCHCH])", "site": "Si(OCH3)(OSiH3)3 stands for a methoxy group. The surface is silica.", "what": "Exchange. It breaks Co–C and Si–O, and makes Co–O and Si–C.", "abbreviations": {"Cp": "cyclopentadienyl, C5H5"}, "about": "In area-selective deposition, unwanted growth often starts at a few sites or flaws of the surface that should stay bare. This is one first reaction at such a site, of a precursor, a fragment of one, an inhibitor, a co-reactant or a by-product. The second reactant is a small molecule that stands for one site of a surface, and its other groups only cap the bonds that would go on into the solid. It's free in the gas, so it lacks the solid's stiffness, crowding and neighbouring sites, and a cap that bends round and binds can set a value or a trend. Each molecule is taken as a monomer, though some dimerise, as many of Al's do. The entropies and rates are those of two free molecules, so they don't give a chance of sticking to a surface. The reaction was listed by rule, so the same pair may react faster in another way, and its molecules may never have been made. A complex may be held by a cap, and needn't be the lowest. Formulas show which atoms were joined at the start, and no multiple bonds.", "method": {"program": "PySCF 2.15.1, in Gaussian basis sets with density fitting. Elements beyond Kr have scalar-relativistic core potentials, and lighter ones no relativity.", "search": "The learned potential OrbMol-v2 searched each molecule's shapes, conformers and spins. It sought the path from random guesses with the bonds half made, and by drawing the free molecules together, and followed each saddle down on both sides. Isomers of one complex are taken to interconvert freely.", "structures": "The lowest few forms of each molecule and the lowest path's saddles were relaxed in ωB97X-D3(BJ), in def2-TZVP with def2-SVP on C and H. So were that path's intermediates, and the reactants' complex and the deepest one where the potential binds them by over 34 kJ/mol, in one whole spin. That functional also gave the harmonic vibrations (by finite differences), the dipoles, the Mayer bond orders and the Hirshfeld charges, whose free atoms are spherical, spin-restricted Hartree–Fock ones.", "energies": "Single points on those structures in def2-TZVPD, with no counterpoise correction. ωB97M-V is the main method, and each molecule has the spin that is lowest in it. Open shells are unrestricted, and so is a singlet saddle, pair's complex or molecule with a partly filled d shell, where ωB97X-D3(BJ) finds that lower. Those states were tested for stability only in that functional, from which the others start. The d⁰ molecules of Cr, Ru and Os were tested too, unless a doubt says otherwise, but are taken as open shells only where all four functionals prefer that by 8 kJ/mol or more, since exact exchange favours it. Other singlet molecules are restricted and untested. r²SCAN has no exact exchange, and usually puts barriers too low. Spin–orbit coupling is left out, but for the levels of free O, OH and halogen atoms, which are from separate first-order PBE0 runs in our DFT code.", "thermal_terms": "Ideal gases at 1 bar, of rigid rotors with unscaled harmonic vibrations, each in one conformer. The entropy of modes under about 100 cm⁻¹ is damped by Grimme's formula. All the methods share these terms.", "rates": "Transition-state theory from the free reactants over each saddle, with Eckart's tunnelling. That is in series with their meeting, as hard spheres 5 Å across, and with the products' parting, by detailed balance with such a meeting (or for a single product, with its falling apart at kT/h). They're forward rates, in the limit of high pressure, with any complex in a steady state. An error of 10 kJ/mol changes one eightfold at 300 °C. The shared entropies' error can be tenfold too, and isn't in the spread."}, "known_errors": ["Against measurements on small molecules, ωB97M-V missed three of our five marks. Its reaction enthalpies are off by 7 kJ/mol on average (8%) in 27 cases with no transition metal, which passed, and by 20 (24%) in 14 with one, which missed. Its 16 rates of abstraction are off threefold on average, which passed. Its 12 other rates are off twentyfold, and their changes between like cases by 106%, which missed. The worst are its only two of transition metals: Ti(NMe2)4 with NH3 is ten million times too slow, for no known reason, and Fe(CO)4 with H2, which changes spin, 20,000 times too fast. Its 20 activation energies are off by 7 kJ/mol (42%), which missed. In that order CCSD(T), which lacks that Ti case, is off by 6%, 16%, elevenfold, eightfold and 21%. Four more cases have no calculated rate. Nearly all the rates are of silanes and germanes, and none is of Mo, W, Ru, Rh or Ir, nor of an exchange between centres, a silylation, an addition to an oxo or a transfer of O.", "In 47 random cases with a rate, most of them small, a separate search from other random starts gave one over ten times higher in 1 (2%), by 300,000 times, and over ten times lower in 2.", "DFT refines only the potential's lowest saddle for a stage, unless that fails. ", "No site's model was checked against a measurement on a surface. So a small difference between two sites may be chance."], "molecules": {"CoCp2": {"spin": "doublet", "other_spins_over_it_kJ_mol": {"quartet": {"ωB97M-V": 6.2, "PW6B95-D3(BJ)": 14.9, "PBE0-D3(BJ)": 9.6, "r²SCAN-D4": 52.0}}, "reacting_bonds": ["Co–C 2.08 Å, order 0.49; summed over that group's 5 donor atoms, 2.18"], "charges_e": ["Co +0.12"], "dipole_D": 0.0, "symmetry_number": 10}, "Si(OCH3)(OSiH3)3": {"spin": "singlet", "reacting_bonds": ["Si–O 1.62 Å, order 1.24"], "charges_e": ["Si +0.60"], "dipole_D": 1.13, "symmetry_number": 1}, "Co(CH3O)Cp": {"spin": "quartet", "reacting_bonds": ["Co–O 1.77 Å, order 0.96"], "charges_e": ["Co +0.37"], "dipole_D": 1.28, "symmetry_number": 1}, "Si(OSiH3)3(cyclo[CHCHCHCHCH])": {"spin": "singlet", "reacting_bonds": ["Si–C 1.87 Å, order 0.98"], "charges_e": ["Si +0.56"], "dipole_D": 0.71, "symmetry_number": 1}}, "reaction_enthalpy_at_298_K_kJ_mol": {"ωB97M-V": 172.9, "PW6B95-D3(BJ)": 182.4, "PBE0-D3(BJ)": 164.7, "r²SCAN-D4": 212.3, "range": "47.6 kJ/mol, 26% of their mean size", "signs": "agree"}, "of_which_zero_point_kJ_mol": -2.0, "reaction_entropy_at_298_K_J_mol_K": 20.4, "ωB97M-V_reaction_free_energy_at_1_bar_kJ_mol": {"100 °C": 165.0, "200 °C": 162.5, "300 °C": 159.9, "400 °C": 157.2}, "paths": [{"whole_spin": "doublet", "tries": 248, "path": "The lowest found. A lower one may exist.", "stages": [{"saddle_between": "the reactants' complex and an intermediate with both the old and the new bonds, by descents on the potential, whose saddle is like this one", "imaginary_mode_cm-1": "37i", "enthalpy_over_the_free_reactants_at_298_K_kJ_mol": {"ωB97M-V": 140.1, "PW6B95-D3(BJ)": 143.2, "PBE0-D3(BJ)": 137.4, "r²SCAN-D4": 138.0, "range": "5.8 kJ/mol, 4% of their mean size", "signs": "agree"}, "of_which_zero_point_kJ_mol": 10.9, "entropy_at_298_K_J_mol_K": -256.6, "parting": ["Co–C 2.17 Å, order 0.46; summed over that group's 5 donor atoms, 1.05", "Si–O 1.79 Å, order 0.70"], "forming": ["Co–O 1.92 Å, order 0.44", "Si–C 2.02 Å, order 0.78"], "charge_on_the_first_reactants_atoms_e": 0.26, "spin_on_them": 0.98, "structure_Å": "Co 0.00 0.00 0.00; C 1.01 1.32 -1.44; H 1.90 1.66 -0.91; C -0.30 1.76 -1.23; H -0.61 2.49 -0.48; C -1.12 1.33 -2.35; H -2.19 1.52 -2.45; C -0.33 0.64 -3.22; H -0.65 0.16 -4.15; C 1.04 0.54 -2.70; H 1.86 0.76 -3.39; C -0.80 -0.87 1.73; H -1.62 -1.59 1.73; C 0.60 -1.19 1.62; H 1.02 -2.19 1.48; C 1.34 0.00 1.66; H 2.42 0.09 1.57; C 0.40 1.08 1.72; H 0.64 2.14 1.71; C -0.92 0.53 1.83; H -1.85 1.10 1.90; C -0.76 -2.55 -1.17; H -0.35 -3.11 -0.31; H -1.82 -2.31 -0.99; H -0.67 -3.17 -2.07; O -0.05 -1.33 -1.38; Si 1.57 -1.33 -2.14; O 2.00 -2.49 -0.98; Si 3.07 -3.71 -0.92; H 3.21 -4.13 0.50; H 4.41 -3.34 -1.44; H 2.58 -4.88 -1.71; O 3.19 -0.81 -2.28; Si 4.42 -0.39 -1.32; H 5.71 -0.77 -1.95; H 4.33 -1.02 0.03; H 4.42 1.09 -1.10; O 1.29 -2.19 -3.52; Si 2.33 -2.55 -4.73; H 1.61 -3.40 -5.71; H 3.52 -3.29 -4.23; H 2.79 -1.31 -5.42"}, {"saddle_between": "an intermediate with both the old and the new bonds and the products' complex, by descents on the potential, whose saddle is like this one", "imaginary_mode_cm-1": "95i", "enthalpy_over_the_free_reactants_at_298_K_kJ_mol": {"ωB97M-V": 186.3, "PW6B95-D3(BJ)": 189.5, "PBE0-D3(BJ)": 188.7, "r²SCAN-D4": 204.8, "range": "18.5 kJ/mol, 10% of their mean size", "signs": "agree"}, "of_which_zero_point_kJ_mol": 8.3, "entropy_at_298_K_J_mol_K": -251.6, "parting": ["Co–C 2.37 Å, order 0.24", "Si–O 1.87 Å, order 0.67"], "forming": ["Co–O 1.90 Å, order 0.52", "Si–C 1.96 Å, order 0.80"], "other_bonds_between_the_two": ["Co–O 2.33 Å, order 0.16"], "charge_on_the_first_reactants_atoms_e": 0.26, "spin_on_them": 0.97, "structure_Å": "Co 0.00 0.00 0.00; C 1.87 0.43 -0.86; H 2.56 1.19 -0.48; C 0.87 0.63 -1.86; H 0.62 1.58 -2.33; C 0.17 -0.58 -2.01; H -0.69 -0.75 -2.66; C 0.81 -1.58 -1.18; H 0.50 -2.62 -1.08; C 1.87 -0.96 -0.50; H 2.53 -1.43 0.23; C -0.03 0.52 2.31; H 0.58 -0.22 1.72; C -0.47 -0.20 3.56; H -1.11 -1.08 3.56; C 0.02 0.47 4.64; H -0.17 0.23 5.68; C 0.85 1.59 4.18; H 1.37 2.29 4.83; C 0.85 1.61 2.82; H 1.37 2.33 2.18; C -2.70 -1.02 -0.12; H -2.38 -1.94 -0.63; H -3.59 -1.22 0.48; H -2.95 -0.26 -0.88; O -1.66 -0.57 0.73; Si -1.77 1.07 1.62; O -3.28 0.62 2.11; Si -4.37 1.52 2.95; H -5.57 0.66 3.12; H -4.75 2.75 2.22; H -3.87 1.89 4.30; O -1.51 1.77 0.10; Si -1.24 3.37 -0.19; H -2.40 4.22 0.17; H -1.00 3.49 -1.65; H -0.02 3.85 0.51; O -1.82 2.56 2.44; Si -1.58 3.71 3.56; H -2.73 4.65 3.51; H -1.50 3.15 4.94; H -0.34 4.48 3.28"}], "lowest_complexes_found": [{"what": "the reactants' complex", "enthalpy_over_the_free_reactants_at_298_K_kJ_mol": {"ωB97M-V": -22.3, "PW6B95-D3(BJ)": -24.1, "PBE0-D3(BJ)": -22.4, "r²SCAN-D4": -18.9, "range": "5.2 kJ/mol, 24% of their mean size", "signs": "agree"}, "entropy_at_298_K_J_mol_K": -164.9, "parting": ["Co–C 2.08 Å, order 0.51; summed over that group's 5 donor atoms, 2.20", "Si–O 1.63 Å, order 1.23"], "forming": ["Co–O 4.31 Å, order 0.00", "Si–C 3.90 Å, order 0.00"], "charge_on_the_first_reactants_atoms_e": 0.0, "spin_on_them": 1.0}, {"what": "an intermediate with both the old and the new bonds", "enthalpy_over_the_free_reactants_at_298_K_kJ_mol": {"ωB97M-V": 124.0, "PW6B95-D3(BJ)": 130.5, "PBE0-D3(BJ)": 122.0, "r²SCAN-D4": 121.6, "range": "8.9 kJ/mol, 7% of their mean size", "signs": "agree"}, "entropy_at_298_K_J_mol_K": -241.0, "parting": ["Co–C 2.13 Å, order 0.48; summed over that group's 5 donor atoms, 1.05", "Si–O 1.87 Å, order 0.61"], "forming": ["Co–O 1.89 Å, order 0.52", "Si–C 1.93 Å, order 0.87"], "charge_on_the_first_reactants_atoms_e": 0.32, "spin_on_them": 0.98}]}, {"whole_spin": "quartet", "tries": 224, "path": "The lowest found. A lower one may exist.", "stages": [{"imaginary_mode_cm-1": "130i", "enthalpy_over_the_free_reactants_at_298_K_kJ_mol": {"ωB97M-V": 111.5, "PW6B95-D3(BJ)": 114.2, "PBE0-D3(BJ)": 111.7, "r²SCAN-D4": 157.6, "range": "46.1 kJ/mol, 37% of their mean size", "signs": "agree"}, "of_which_zero_point_kJ_mol": 5.3, "entropy_at_298_K_J_mol_K": -223.7, "parting": ["Co–C 2.23 Å, order 0.44; summed over that group's 5 donor atoms, 0.79", "Si–O 1.70 Å, order 0.85"], "forming": ["Co–O 2.02 Å, order 0.30", "Si–C 2.52 Å, order 0.33"], "other_bonds_between_the_two": ["Co–O 2.43 Å, order 0.16", "C–Si 2.61 Å, order 0.25"], "charge_on_the_first_reactants_atoms_e": 0.06, "spin_on_them": 2.91, "structure_Å": "Co 0.00 0.00 0.00; C 0.07 2.29 -1.37; H 0.38 3.01 -0.61; C -1.09 2.35 -2.13; H -1.86 3.12 -2.06; C -1.12 1.22 -3.01; H -1.82 1.10 -3.84; C 0.08 0.48 -2.80; H 0.44 -0.35 -3.39; C 0.81 1.11 -1.76; H 1.86 0.91 -1.52; C 0.41 -1.45 1.72; H 0.15 -2.51 1.66; C 1.63 -0.87 1.25; H 2.47 -1.41 0.81; C 1.56 0.53 1.50; H 2.34 1.26 1.26; C 0.30 0.81 2.10; H -0.05 1.79 2.41; C -0.40 -0.42 2.25; H -1.40 -0.54 2.66; C -2.98 0.93 -0.13; H -2.55 1.69 0.54; H -3.47 1.44 -0.97; H -3.73 0.33 0.41; O -1.94 0.09 -0.58; Si -1.96 -0.91 -1.96; O -3.57 -1.26 -1.81; Si -4.52 -2.18 -2.79; H -3.96 -3.54 -2.95; H -4.67 -1.55 -4.13; H -5.85 -2.26 -2.15; O -0.84 -1.91 -1.25; Si 0.03 -3.14 -1.91; H -0.88 -4.18 -2.46; H 0.84 -3.72 -0.81; H 0.93 -2.65 -2.98; O -1.81 -1.47 -3.53; Si -1.79 -1.38 -5.15; H -0.40 -1.22 -5.63; H -2.60 -0.23 -5.64; H -2.36 -2.64 -5.70"}]}], "rates": {"whole_spin": "quartet", "°C": [100, 200, 300, 400], "log10_rate_constant_cm3_per_molecule_and_s": {"ωB97M-V": [-33.6, -30.0, -27.5, -25.8], "PW6B95-D3(BJ)": [-34.3, -30.3, -27.8, -26.0], "PBE0-D3(BJ)": [-33.6, -30.0, -27.5, -25.8], "r²SCAN-D4": [-40.0, -35.0, -31.7, -29.4], "range": [6.4, 5.0, 4.2, 3.6]}, "ωB97M-V_log10_chance_per_collision": [-24.0, -20.4, -18.0, -16.3], "ωB97M-V_limited_at_300_°C_by": "a saddle", "ωB97M-V_tunnelling_factor_at_the_highest_saddle": [1.0, 1.0, 1.0, 1.0]}, "doubts": ["Some of these results are doubtful; see the notes after them."], "notes_on_the_results": {"doubts": ["The highest saddle is also held by another of the model's groups (Co–O 2.43 Å, order 0.16). Unless that is a neighbouring group of the site itself, a surface may not offer it, so the saddle may lie too low.", "The doublet saddle mixes spins (⟨S²⟩ is 0.86 in ωB97M-V, for 0.75), so one determinant describes it poorly, and nothing was projected out.", "The rate is the quartet path's, which the reactants in their lowest spins can reach only by a change of spin. That crossing wasn't calculated, and can make it far slower.", "The doublet path, which the reactants enter with no crossing, gives a log10 rate constant of -35.7 at 300 °C in ωB97M-V, which is what would remain if they never crossed on the way in."]}, "run_times": ["search over shapes, conformers and spins, with the learned potential OrbMol-v2, 3 runs (16 to 21 atoms): 67 to 168 s each on 4 vCPUs (AMD EPYC, Intel Xeon).", "ωB97X-D3(BJ) relaxations and vibrations, and single points in four functionals, in PySCF, 2 runs (16 to 21 atoms): 3,849 to 5,357 s each on 8 vCPUs (AMD EPYC).", "ωB97X-D3(BJ) relaxations and vibrations, and single points in four functionals, in PySCF, 2 runs (21 to 26 atoms): 1,387 to 2,479 s each on 16 vCPUs (AMD EPYC).", "search over shapes, conformers and spins, with the learned potential OrbMol-v2 (26 atoms): 172 s on 16 vCPUs (AMD EPYC).", "search for a reaction's path, with the learned potential OrbMol-v2, 4 runs (42 atoms): 3,617 to 6,643 s each on 16 vCPUs (AMD EPYC).", "ωB97X-D3(BJ) saddle search and vibrations, and single points in four functionals, in PySCF, 3 runs (42 atoms): 25,830 to 36,106 s each on 32 vCPUs (AMD EPYC).", "ωB97X-D3(BJ) relaxation of a complex, its vibrations, and single points in four functionals, in PySCF, 2 runs (42 atoms): 27,668 to 39,151 s each on 32 vCPUs (AMD EPYC)."]}